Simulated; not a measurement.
{"reaction": "SiI(CH3)3 + HI → SiI2(CH3)2 + CH4", "what": "Protolysis in the gas: the I of HI takes the place of CH3 on Si, and that leaves with its H.", "about": "One reaction of two uncharged molecules in the gas. The first is a precursor for atomic layer or chemical vapour deposition, a fragment of one or the product of its earlier exchanges, and the other a co-reactant, etchant, by-product or radical that it may meet. Such reactions run where doses overlap, and are only analogues of those on a surface. The reaction was listed by rule, so the same pair may react faster in another way, and its molecules may never have been made. Each is taken as a monomer, though some, such as BH3 and many of Al's, dimerise. Formulas show which atoms are joined, and no multiple bonds.", "method": {"program": "PySCF 2.15.1, in Gaussian basis sets with density fitting. Elements beyond Kr have scalar-relativistic core potentials, and lighter ones no relativity.", "search": "The learned potential OrbMol-v2 searched each molecule's shapes, conformers and spins. It sought the path from random guesses with the bonds half made, and by drawing the free molecules together, and followed each saddle down on both sides. Isomers of one complex are taken to interconvert freely.", "structures": "The lowest few forms of each molecule and the lowest path's saddles were relaxed in ωB97X-D3(BJ), in def2-TZVP with def2-SVP on C and H. So were that path's intermediates, and the reactants' complex and the deepest one where the potential binds them by over 34 kJ/mol, in one whole spin. That functional also gave the harmonic vibrations (by finite differences), the dipoles, the Mayer bond orders and the Hirshfeld charges, whose free atoms are spherical, spin-restricted Hartree–Fock ones.", "energies": "Single points on those structures in def2-TZVPD, with no counterpoise correction. ωB97M-V is the main method, and each molecule has the spin that is lowest in it. Open shells are unrestricted, and so is a singlet saddle, pair's complex or molecule with a partly filled d shell, where ωB97X-D3(BJ) finds that lower. Those states were tested for stability only in that functional, from which the others start. The d⁰ molecules of Cr, Ru and Os were tested too, unless a doubt says otherwise, but are taken as open shells only where all four functionals prefer that by 8 kJ/mol or more, since exact exchange favours it. Other singlet molecules are restricted and untested. r²SCAN has no exact exchange, and usually puts barriers too low. Spin–orbit coupling is left out, but for the levels of free O, OH and halogen atoms, which are from separate first-order PBE0 runs in our DFT code.", "CCSD(T)": "On restricted Hartree–Fock orbitals with a frozen core, in def2-TZVPP, plus MP2's change on going to def2-QZVPP. It isn't extrapolated to a complete basis. Transition metals' outer s and p shells, and the d shells of Ga to Br and In to I, are correlated in these valence bases with no counterpoise correction, which overbinds their saddles and complexes (by up to 26 kJ/mol, or 39%, in a few tests in MP2).", "thermal_terms": "Ideal gases at 1 bar, of rigid rotors with unscaled harmonic vibrations, each in one conformer. The entropy of modes under about 100 cm⁻¹ is damped by Grimme's formula. All the methods share these terms.", "rates": "Transition-state theory from the free reactants over each saddle, with Eckart's tunnelling. That is in series with their meeting, as hard spheres 5 Å across, and with the products' parting, by detailed balance with such a meeting (or for a single product, with its falling apart at kT/h). They're forward rates, in the limit of high pressure, with any complex in a steady state. An error of 10 kJ/mol changes one eightfold at 300 °C. The shared entropies' error can be tenfold too, and isn't in the spread."}, "known_errors": ["Against measurements on small molecules, ωB97M-V missed three of our five marks. Its reaction enthalpies are off by 7 kJ/mol on average (8%) in 27 cases with no transition metal, which passed, and by 20 (24%) in 14 with one, which missed. Its 16 rates of abstraction are off threefold on average, which passed. Its 12 other rates are off twentyfold, and their changes between like cases by 106%, which missed. The worst are its only two of transition metals: Ti(NMe2)4 with NH3 is ten million times too slow, for no known reason, and Fe(CO)4 with H2, which changes spin, 20,000 times too fast. Its 20 activation energies are off by 7 kJ/mol (42%), which missed. In that order CCSD(T), which lacks that Ti case, is off by 6%, 16%, elevenfold, eightfold and 21%. Four more cases have no calculated rate. Nearly all the rates are of silanes and germanes, and none is of Mo, W, Ru, Rh or Ir, nor of an exchange between centres, a silylation, an addition to an oxo or a transfer of O.", "In 47 random cases with a rate, most of them small, a separate search from other random starts gave one over ten times higher in 1 (2%), by 300,000 times, and over ten times lower in 2.", "DFT refines only the potential's lowest saddle for a stage, unless that fails. "], "molecules": {"SiI(CH3)3": {"spin": "singlet", "reacting_bonds": ["Si–C 1.86 Å, order 1.16"], "charges_e": ["Si +0.35"], "dipole_D": 2.63, "symmetry_number": 3}, "HI": {"spin": "singlet", "reacting_bonds": ["H–I 1.61 Å, order 0.99"], "dipole_D": 0.51, "symmetry_number": 1}, "SiI2(CH3)2": {"spin": "singlet", "reacting_bonds": ["Si–I 2.43 Å, order 1.14"], "charges_e": ["Si +0.30"], "dipole_D": 2.39, "symmetry_number": 2}, "CH4": {"spin": "singlet", "reacting_bonds": ["H–C 1.10 Å, order 1.00"], "dipole_D": 0.0, "symmetry_number": 12}}, "reaction_enthalpy_at_298_K_kJ_mol": {"ωB97M-V": -78.4, "PW6B95-D3(BJ)": -86.7, "PBE0-D3(BJ)": -84.3, "r²SCAN-D4": -83.0, "CCSD(T)": -82.2, "range": "8.3 kJ/mol, 10% of their mean size", "signs": "agree"}, "of_which_zero_point_kJ_mol": 9.3, "reaction_entropy_at_298_K_J_mol_K": -4.7, "ωB97M-V_reaction_free_energy_at_1_bar_kJ_mol": {"100 °C": -76.4, "200 °C": -75.4, "300 °C": -74.2, "400 °C": -72.7}, "paths": [{"whole_spin": "singlet", "tries": 128, "path": "The lowest found. A lower one may exist.", "stages": [{"saddle_between": "the reactants' complex and the products' complex, by descents in DFT", "imaginary_mode_cm-1": "237i", "enthalpy_over_the_free_reactants_at_298_K_kJ_mol": {"ωB97M-V": 151.8, "PW6B95-D3(BJ)": 141.3, "PBE0-D3(BJ)": 132.5, "r²SCAN-D4": 136.6, "CCSD(T)": 158.1, "range": "25.6 kJ/mol, 18% of their mean size", "signs": "agree"}, "of_which_zero_point_kJ_mol": 8.9, "entropy_at_298_K_J_mol_K": -145.6, "parting": ["Si–C 2.15 Å, order 0.59", "H–I 2.16 Å, order 0.35"], "forming": ["Si–I 3.11 Å, order 0.35", "H–C 1.22 Å, order 0.52"], "other_bonds_between_the_two": ["Si–H 1.82 Å, order 0.19"], "charge_on_the_first_reactants_atoms_e": 0.31, "structure_Å": "C 0.00 0.00 0.00; H -0.52 -0.09 0.96; H 0.68 0.87 0.02; H -0.77 0.13 -0.77; Si 0.96 -1.54 -0.35; C 1.04 -2.49 -1.94; H 0.19 -2.21 -2.57; H 1.99 -2.30 -2.45; H 0.94 -3.57 -1.74; C 1.07 -2.83 1.37; H 1.92 -3.39 0.98; H 1.35 -2.02 2.05; H 0.43 -3.54 1.94; I 3.32 -0.83 -0.01; I -1.88 -2.79 -0.27; H 0.05 -2.73 0.69"}]}], "rates": {"°C": [100, 200, 300, 400], "log10_rate_constant_cm3_per_molecule_and_s": {"ωB97M-V": [-35.3, -30.7, -27.7, -25.6], "PW6B95-D3(BJ)": [-33.8, -29.6, -26.8, -24.8], "PBE0-D3(BJ)": [-32.6, -28.6, -26.0, -24.1], "r²SCAN-D4": [-33.2, -29.0, -26.3, -24.4], "CCSD(T)": [-36.2, -31.4, -28.3, -26.1], "range": [3.6, 2.8, 2.3, 2.0]}, "ωB97M-V_log10_chance_per_collision": [-25.7, -21.2, -18.2, -16.1], "ωB97M-V_limited_at_300_°C_by": "a saddle", "ωB97M-V_tunnelling_factor_at_the_highest_saddle": [1.0, 1.0, 1.0, 1.0]}, "run_times": ["search over shapes, conformers and spins, with the learned potential OrbMol-v2, 4 runs (2 to 14 atoms): 7 to 27 s each on 4 vCPUs (AMD EPYC, Intel Xeon).", "ωB97X-D3(BJ) relaxations and vibrations, and single points in four functionals, in PySCF, 2 runs (11 to 14 atoms): 281 to 284 s each on 8 vCPUs (AMD EPYC).", "ωB97X-D3(BJ) relaxations and vibrations, and single points in four functionals, in PySCF, 2 runs (2 to 5 atoms): 11 to 15 s each on 4 vCPUs (AMD EPYC).", "search for a reaction's path, with the learned potential OrbMol-v2, 2 runs (16 atoms): 372 to 407 s each on 16 vCPUs (AMD EPYC, Intel Xeon).", "ωB97X-D3(BJ) saddle search and vibrations, and single points in four functionals, in PySCF (16 atoms): 3,107 s on 8 vCPUs (AMD EPYC).", "CCSD(T) in a triple-zeta basis, and MP2 in that and a quadruple-zeta one, in PySCF (16 atoms): 6,553 s on 32 vCPUs (AMD EPYC).", "CCSD(T) in a triple-zeta basis, and MP2 in that and a quadruple-zeta one, in PySCF, 2 runs (11 to 14 atoms): 568 to 1,248 s each on 16 vCPUs (AMD EPYC, Intel Xeon).", "CCSD(T) in a triple-zeta basis, and MP2 in that and a quadruple-zeta one, in PySCF, 2 runs (2 to 5 atoms): 5 to 7 s each on 4 vCPUs (AMD EPYC)."]}